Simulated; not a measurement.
{"property": "how strain changes a point defect's energies", "host": "zinc-blende InP", "formula": "InP", "defect": "Mg on a site of In paired with N on a site of P", "symbol": "Mg_In–N_P", "method": "Plane-wave PAW DFT, in a supercell of 256 sites with one k-point away from Γ, Gaussian smearing of 0.01 eV and no symmetry, at 0 K and without vibrations, dispersion or spin–orbit coupling. Each charge starts from its own lowest site, structure and spin, which a search of many sites, rebonded shapes and random moves had found in r²SCAN and HSE06, without strain and with an older build. HSE06 relaxed the atoms to 0.005 eV/Å without strain, and to 0.01 at each strain of the series. DD-r²SCAN and r²SCAN each moved the atoms again, without strain. Each method has its own lattice and elastic constants, and its cutoff's middle is 510 eV in HSE06, 570 eV in DD-r²SCAN and 570 eV in r²SCAN. DD-r²SCAN is a dielectric-dependent global hybrid on r²SCAN, whose 10.3% of exact exchange is the inverse of r²SCAN's optical permittivity. Each relaxed cell was searched for lower electronic states. A strained one starts from the unstrained structure and magnetic order, so another form may come lower under strain. Dipoles come from the stress less the perfect supercell's, averaged over the defect's own symmetry. Charged formation energies have Kumagai and Oba's correction, with r²SCAN's static permittivity and its slope in the strain. Their dipoles take the band edge's own slope, in place of the program's estimated offset.", "known_error": "Against measurements, and as a share of their mean size, HSE06 missed the volumes of 12 dopants in Si, Ge, GaAs and diamond by 20% on average, the pressure shifts of 16 levels in Si, Ge, GaAs and InP by 19%, and the traceless dipoles of 6 defects in Si and diamond by 26%, with every clear sign right. Most of those levels' shifts are largely the band's own. No other host was checked, and so no oxide or nitride.", "definitions": "Strain and stress are positive in tension. The conventional cell's a lies along x and its b in the plane of x and y, and tensors are listed as xx, yy, zz, yz, xz and xy. The elastic dipole is minus the formation energy's slope in the strain, with the atoms' chemical potentials fixed. The relaxation volume is that energy's slope in the pressure, where 1 Å³ is 6.24 meV/GPa. It's the crystal's change of volume at a fixed number of sites. An atom's listed neighbours are only its nearest, and may leave out bonds that are over about a tenth longer. A charged defect's values depend on where its electrons go, and have the Fermi level tied to the valence band's top unless they name the conduction band. Where a strain splits either edge, dipoles and slopes take its mean, while the series takes the highest valence state and the lowest conduction one. Under biaxial strain the crystal is a film on the named plane with a free face, and under uniaxial stress a bar along the named direction with free sides, both by linear elasticity. Slopes are for the printed orientation under each equivalent plane or direction. The series takes at each sign the one that lowers the energy most, as if the defect could turn.", "notes": [], "host_crystal": {"space_group": "F-43m", "a_b_c_Å": {"HSE06": [5.902, 5.902, 5.902], "DD-r²SCAN": [5.892, 5.892, 5.892], "r²SCAN": [5.907, 5.907, 5.907]}, "volume_per_atom_Å3": {"HSE06": 25.7, "DD-r²SCAN": 25.57, "r²SCAN": 25.76}, "bulk_modulus_GPa": {"HSE06": 69, "DD-r²SCAN": 71, "r²SCAN": 68}, "elastic_constants_in_HSE06_GPa": {"C11": 100, "C12": 54, "C44": 47}, "band_gap_eV": {"HSE06": 1.36, "DD-r²SCAN": 1.53, "r²SCAN": 1.03}, "gap_under_pressure_meV_per_GPa": {"HSE06": 88.6, "DD-r²SCAN": 87.6, "r²SCAN": 85.4}, "dipole_to_add_per_unit_charge_for_the_conduction_band_in_HSE06_eV": [6.1, 6.1, 6.1, 0.0, 0.0, 0.0]}, "states": [{"charge": -1, "net_spin_μB": 0, "structure_in_HSE06": {"point_group_within_0.04_Å": "3m", "in_words": "One Mg has 1 N at 2.13 Å and 3 P at 2.60 Å, and lies 0.46 Å from a site of In, which in the perfect crystal has 4 neighbours at a mean 2.56 Å. One N has 1 Mg at 2.13 Å and 3 In at 2.21 Å, and lies on a site of P, which in the perfect crystal has 4 neighbours at a mean 2.56 Å. The host's other largest moves are In by 0.33 Å, In by 0.33 Å and In by 0.33 Å.", "nearest_atoms_Å": ["Mg 0.62 -0.62 -0.62", "N -0.62 0.62 0.62", "In -1.88 1.88 -0.68", "In 0.68 1.88 1.88", "In -1.88 -0.68 1.88", "P -0.55 -2.26 -2.26", "P 2.26 0.55 -2.26", "P 2.26 -2.26 0.55"]}, "Bader_charges_and_volumes_in_HSE06": "Mg +1.63 e and 7.0 Å³; N -1.64 e and 20.2 Å³; the perfect host's In +0.99 e and 21.4 Å³; the perfect host's P -0.99 e and 30.0 Å³", "elastic_dipole_eV": {"HSE06": [-12.9, -12.9, -12.9, 0.2, -0.2, -0.2], "DD-r²SCAN": [-13.0, -13.0, -13.0, 0.2, -0.2, -0.2], "r²SCAN": [-12.7, -12.7, -12.7, 0.2, -0.2, -0.2]}, "relaxation_volume_Å3": {"HSE06": -29.8, "DD-r²SCAN": -29.3, "r²SCAN": -29.8}, "relaxation_volume_with_the_Fermi_level_at_the_conduction_band_Å3": {"HSE06": -44.0, "DD-r²SCAN": -43.4, "r²SCAN": -43.5}, "slopes_of_the_formation_energy": {"meV_per_%_of_biaxial_strain": {"(0 0 1), (0 1 0), (1 0 0)": {"HSE06": 120, "DD-r²SCAN": 118, "r²SCAN": 115}}, "meV_per_%_of_strain_under_uniaxial_stress": {"[1 1 0], [0 1 -1], [1 0 1]": {"HSE06": 61, "DD-r²SCAN": 60, "r²SCAN": 59}, "[1 -1 0], [1 0 -1], [0 1 1]": {"HSE06": 57, "DD-r²SCAN": 57, "r²SCAN": 56}}}}], "agreement_of_the_methods": "Each of the defect's volumes and slopes has 3 methods. Of the 5 that aren't close to zero, they agree on every sign, and their range is a median 3% of the largest size.", "series_in_HSE06": {"hydrostatic_pressure": {"volume_change_%": [-1.5, 0.0, 1.5], "pressure_GPa": [1.08, 0.0, -1.0], "band_gap_eV": [1.456, 1.364, 1.272], "charge_-1": {"change_in_formation_energy_meV": [-199, 0, 188], "mean_distance_from_Mg_to_its_1_nearest_N_Å": [2.12, 2.135, 2.149], "mean_distance_from_N_to_its_1_nearest_Mg_Å": [2.12, 2.135, 2.149]}}, "biaxial_strain_on_(0 0 1)_unless_another_is_named": {"strain_%": [-2.0, -1.0, 0.0, 1.0, 2.0], "stress_GPa": [-2.05, -0.99, 0.0, 0.94, 1.82], "volume_change_per_unit_strain": 0.93, "band_gap_eV": [1.398, 1.384, 1.364, 1.24, 1.119], "rise_of_the_valence_top_beyond_its_mean_slope_meV": [75, 36, 0, 66, 127], "what_spin–orbit_coupling_would_add_to_that_rise_meV": [-3, -2, 0, -21, -28], "charge_-1": {"change_in_formation_energy_meV": [-330, -159, 0, 50, 98], "mean_distance_from_Mg_to_its_1_nearest_N_Å": [2.116, 2.125, 2.135, 2.145, 2.155], "mean_distance_from_N_to_its_1_nearest_Mg_Å": [2.116, 2.125, 2.135, 2.145, 2.155]}}, "uniaxial_stress_along_[1 1 0]_unless_another_is_named": {"strain_%": [-1.0, 0.0, 1.0], "stress_GPa": [-0.97, 0.0, 0.94], "volume_change_per_unit_strain": 0.46, "band_gap_eV": [1.339, 1.364, 1.302], "rise_of_the_valence_top_beyond_its_mean_slope_meV": [51, 0, 32], "what_spin–orbit_coupling_would_add_to_that_rise_meV": [-18, 0, -8], "charge_-1": {"direction": ["[1 1 0]", null, "[1 -1 0]"], "change_in_formation_energy_meV": [-114, 0, 24], "mean_distance_from_Mg_to_its_1_nearest_N_Å": [2.133, 2.135, 2.144], "mean_distance_from_N_to_its_1_nearest_Mg_Å": [2.133, 2.135, 2.144]}}}, "run_times": ["HSE06 relaxation and search for lower states of the perfect supercell, in the DFT code (256 atoms): 87 s on one H200.", "HSE06 relaxation and search for lower states, in the DFT code (256 atoms): 115 s on one H100.", "HSE06 relaxations and searches for lower states under strain of the perfect supercell, in the DFT code, 3 runs (256 atoms): 165 to 314 s each on one H200.", "HSE06 relaxations and searches for lower states under strain of the perfect supercell, in the DFT code (256 atoms): 186 s on one H100.", "HSE06 relaxations and searches for lower states under strain, in the DFT code (256 atoms): 857 s on one H100.", "DD-r²SCAN relaxation and search for lower states of the perfect supercell, in the DFT code (256 atoms): 119 s on one H200.", "DD-r²SCAN relaxation and search for lower states, in the DFT code (256 atoms): 157 s on one H100.", "r²SCAN relaxation and search for lower states of the perfect supercell, in the DFT code (256 atoms): 238 s on 32 vCPUs (AMD EPYC).", "r²SCAN relaxation and search for lower states, in the DFT code (256 atoms): 543 s on 32 vCPUs (Intel Xeon Platinum 8488C)."]}